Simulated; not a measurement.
{"formula": "Ba28In11", "space_group": "Imm2", "property": "Bader charges", "method": {"name": "r²SCAN, with Bader's analysis of the density", "program": "our DFT code", "known_error": "In our tests on over 100 crystals, our DFT code's and VASP's mean charges of an element differed by 0.01 e in the median, and by about 0.3 e at most, in perchlorates, where our DFT code's match a calculation with all the electrons."}, "notes": ["Sites are numbered by element in the order of the structure's list, and are given only where an element's atoms differ by 0.05 e or more.", "A Bader charge is not an oxidation state: in a salt it's usually smaller, and in an alloy it also counts how the atoms share the space.", "Our own script averages the atoms' charges, and gives any maximum of the density on a bond between two like atoms of a non-metal or metalloid to those atoms.", "Electrons between the atoms, as in an electride, count as an atom's unless the density has a maximum there."], "caution": "The crystal's structure or ground state is in some doubt; see the notes after the results.", "structure": {"cell": {"a": 6.08, "b": 70.401, "c": 8.61}, "sites": [["Ba", "2a", 0, 0, 0], ["Ba", "2b", 0, 0.5, 0.1845], ["Ba", "4d", 0, 0.0441, 0.6225], ["Ba", "4d", 0, 0.0596, 0.0753], ["Ba", "4d", 0, 0.1182, 0.7668], ["Ba", "4d", 0, 0.1366, 0.2089], ["Ba", "4d", 0, 0.177, 0.8364], ["Ba", "4d", 0, 0.2246, 0.2175], ["Ba", "4d", 0, 0.2379, 0.7501], ["Ba", "4d", 0, 0.2941, 0.071], ["Ba", "4d", 0, 0.3182, 0.6515], ["Ba", "4d", 0, 0.3537, 0.0293], ["Ba", "4d", 0, 0.4041, 0.6594], ["Ba", "4d", 0, 0.4168, 0.1378], ["Ba", "4d", 0, 0.4696, 0.7902], ["In", "2a", 0, 0, 0.4069], ["In", "4d", 0, 0.0911, 0.4089], ["In", "4d", 0, 0.1794, 0.4291], ["In", "4d", 0, 0.2746, 0.4548], ["In", "4d", 0, 0.3602, 0.4337], ["In", "4d", 0, 0.4578, 0.3929]], "relaxed_in": "r²SCAN", "starting_structure": "a guess, made by putting other elements into another crystal's structure, and relaxing or resizing it with learned potentials"}, "values": {"mean_charges_e": {"Ba": 0.91, "In": -2.33}, "charges_of_unlike_sites_e": {"Ba1": 0.97, "Ba2": 0.95, "Ba3": 0.97, "Ba4": 0.83, "Ba5": 0.82, "Ba6": 0.96, "Ba7": 0.94, "Ba8": 0.97, "Ba9": 0.87, "Ba10": 0.84, "Ba11": 0.95, "Ba12": 0.91, "Ba13": 0.95, "Ba14": 0.92, "Ba15": 0.89, "In1": -2.32, "In2": -2.38, "In3": -2.31, "In4": -2.34, "In5": -2.3, "In6": -2.31}, "mean_basin_volumes_Å3": {"Ba": 38.9, "In": 68.4}}, "ground_state": {"method": "r²SCAN", "program": "our DFT code", "energy_above_hull_meV_per_atom": 0, "magnetic_order": "ferromagnetic", "kind_of_order_is_decided_in_this_method": false}, "notes_on_the_results": {"notes": ["The remaining notes are on the crystal's structure and ground state.", "The magnetic order is undecided, since the lowest states are too close to rank with confidence. DFT often gives a metal weak moments that the real one lacks, so this one's may not be real."]}, "run_times": {"this_property": ["Our DFT code, r²SCAN single point with Bader charges (39 atoms, 96 k-points, spin-polarised): 26 min on 16 vCPUs (AMD EPYC)."]}}